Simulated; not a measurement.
{"series": "Single impacts of Ar on bare W(110), along the normal, aimed at point 2 of an evenly scattered sequence", "what_changes": "the impact's energy", "about": "These values are gathered from the members' own records, and the series may have further members that aren't given here. A pair of members is compared in the methods that have both. The methods disagree on it if two put it in opposite orders, each by more than any stated margin, and it's otherwise too close to tell if one is within that margin. Signs are counted likewise. A percentage is null where the mean size is within the margin. Agreement between methods doesn't show that they're right.", "quantities": [{"quantity": "the share of its energy that the projectile takes away, in %", "methods_and_checks": ["Each value is from one trajectory of a neutral atom into a slab at rest, by Born–Oppenheimer dynamics in VASP in the functional that is named. In r²SCAN this method passed our check against measured scattering and trapping of noble gases on Pt and W, which doesn't test damage or sputtering. The periodic cells are small, which can change what leaves and the damage. Such cells were tested against much larger ones with Ar, on a learned potential. Where either cell lost an atom off its top, both lost as many in about 70%. The counts of broken bonds differed by 28% of their mean. Bonds are judged by distance."], "members": [{"member": "25 eV", "note": "In r²SCAN: The Ar is reflected, and keeps 5.19 eV (20.8% of its energy). Nothing else leaves within 416 fs. No bond is left broken or new.", "r²SCAN": 20.8}, {"member": "50 eV", "note": "In r²SCAN: The Ar is reflected, and keeps 13.42 eV (26.8% of its energy). Nothing else leaves within 691 fs. No bond is left broken or new.", "r²SCAN": 26.8, "PBEsol": 26.6, "RPBE": 27.4}]}, {"quantity": "the projectile's greatest depth beneath the host's highest atom, in Å", "methods_and_checks": ["Each value is from one trajectory of a neutral atom into a slab at rest, by Born–Oppenheimer dynamics in VASP in the functional that is named. In r²SCAN this method passed our check against measured scattering and trapping of noble gases on Pt and W, which doesn't test damage or sputtering."], "members": [{"member": "25 eV", "r²SCAN": -0.36}, {"member": "50 eV", "r²SCAN": 0.81, "PBEsol": 0.81, "RPBE": 0.84}]}, {"quantity": "the greatest kinetic energy of any of the slab's atoms, in eV", "methods_and_checks": ["Each value is from one trajectory of a neutral atom into a slab at rest, by Born–Oppenheimer dynamics in VASP in the functional that is named. In r²SCAN this method passed our check against measured scattering and trapping of noble gases on Pt and W, which doesn't test damage or sputtering."], "members": [{"member": "25 eV", "r²SCAN": 5.2}, {"member": "50 eV", "r²SCAN": 14.3, "PBEsol": 15.38, "RPBE": 14.03}]}, {"quantity": "the potential energy at the step with the greatest force on the projectile, in eV", "methods_and_checks": ["Single points in VASP on structures from one r²SCAN trajectory for each member, counted from the slab at rest and the projectile far away. All the methods share those structures, and what an impact leaves is partly chance, so their agreement doesn't make a jump between members a trend. No such energy has been checked against a measurement."], "members": [{"member": "25 eV", "r²SCAN": 15.64, "r²SCAN+rVV10": 15.41, "PBEsol": 14.49, "RPBE": 16.59}, {"member": "50 eV", "r²SCAN": 33.4, "r²SCAN+rVV10": 33.12, "PBEsol": 31.74, "RPBE": 34.61}], "agreement": {"margin": 0.2, "all methods": {"on_each_member's_sign": {"agree": 2, "disagree": 0}, "on_each_pair's_order": {"agree": 1, "disagree": 0}}, "r²SCAN+rVV10 against r²SCAN": {"on_each_member's_sign": {"agree": 2, "disagree": 0}, "on_each_pair's_order": {"agree": 1, "disagree": 0}, "mean_difference": -0.255, "mean_absolute_difference_as_percent_of_the_mean_size": 1.0, "mean_absolute_difference_in_changes_between_members_as_percent_of_their_mean_size": 0.3}, "PBEsol against r²SCAN": {"on_each_member's_sign": {"agree": 2, "disagree": 0}, "on_each_pair's_order": {"agree": 1, "disagree": 0}, "mean_difference": -1.41, "mean_absolute_difference_as_percent_of_the_mean_size": 5.7, "mean_absolute_difference_in_changes_between_members_as_percent_of_their_mean_size": 2.9}, "RPBE against r²SCAN": {"on_each_member's_sign": {"agree": 2, "disagree": 0}, "on_each_pair's_order": {"agree": 1, "disagree": 0}, "mean_difference": 1.08, "mean_absolute_difference_as_percent_of_the_mean_size": 4.4, "mean_absolute_difference_in_changes_between_members_as_percent_of_their_mean_size": 1.5}}}]}